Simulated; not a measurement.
{"formula": "Ni3V2S8", "space_group": "Pbam", "property": "effective masses", "method": {"name": "r²SCAN without spin–orbit coupling or phonons, as the bare bands' conductivity masses, averaged over each edge's carriers at 300 K", "program": "The DFT code and BoltzTraP2 26.3.1", "known_error": "We have no test on the edges of a gap that may lie between d levels, whose masses depend strongly on the functional."}, "notes": ["A carrier's mass is the harmonic mean over directions.", "The distance to the next band is the least at one k-point, among the states within 0.1 eV of the edge.", "Coordinates of k are in the reciprocal axes of the conventional cell."], "caution": "Some of these results are doubtful; see the notes after them.", "structure": {"cell": {"a": 10.017, "b": 13.882, "c": 3.246}, "sites": [["Ni", "2a", 0, 0, 0], ["Ni", "4g", 0.1407, 0.269, 0], ["V", "4h", 0.1927, 0.8737, 0.5], ["S", "4g", 0.0242, 0.8441, 0], ["S", "4g", 0.2169, 0.9958, 0], ["S", "4h", 0.0769, 0.3664, 0.5], ["S", "4h", 0.2334, 0.711, 0.5]], "relaxed_in": "r²SCAN", "starting_structure": "a guess, made by putting other elements into another crystal's structure, and relaxing or resizing it with learned potentials"}, "values": {"electron_mass_mₑ": 1.1, "electron_masses_by_direction_mₑ": {"along c": 0.39, "along a": 23, "along b": 34}, "electron_density_of_states_mass_mₑ": 3.2, "effective_density_of_conduction_states_at_300_K_per_cm3": 1.4e+20, "conduction_bottom_at": "zone-boundary point k = (0, 0, 0.5)", "distance_to_the_next_conduction_band_eV": 0.0, "hole_mass_mₑ": 2.3, "hole_masses_by_direction_mₑ": {"along c": 1.6, "along b": 2.8, "along a": 3.6}, "hole_density_of_states_mass_mₑ": 3.7, "effective_density_of_valence_states_at_300_K_per_cm3": 1.8e+20, "valence_top_at": "near k = (0, 0.37, 0)", "distance_to_the_next_valence_band_eV": 0.0}, "ground_state": {"method": "r²SCAN", "program": "dft", "energy_above_hull_meV_per_atom": 0, "magnetic_order": "none"}, "notes_on_the_results": {"notes": ["HSE06 puts the valence top at zone-boundary point k = (0.5, 0, 0), so the holes' masses may differ from these.", "The gap of these bands, 0.32 eV, is well under HSE06's with spin–orbit coupling, 0.83, but HSE06 can overstate the gaps of such compounds, so either may be the nearer.", "The remaining notes are on the crystal's structure and ground state.", "In r²SCAN, a gap as narrow as this crystal's is often half the real one, or less."]}, "run_times": {"this_property": ["r²SCAN single point with band energies, 6 runs (26 atoms, 60 k-points): from 15 s (bands at 30 k-points) to 49 s (bands at 320 k-points) on 16 vCPUs (AMD EPYC), summing to 3.6 min.", "r²SCAN single point with band energies (26 atoms, 60 k-points, bands at 1 k-point): 25 s on 4 vCPUs (AMD EPYC).", "BoltzTraP2, band interpolation and Boltzmann transport (26 atoms, 9 bands, 656 irreducible k-points): 13 s on 4 vCPUs (Intel Xeon).", "Together these used 61 vCPU-minutes."]}}